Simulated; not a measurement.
{"material": "P6₃/mmc V₂AlC(10-10) on Fm-3m SrS(100)", "family": "metals on semiconductors and insulators", "design": {"substrate": "SrS", "film": "V2AlC", "fit": 1}, "method": "One abrupt interface between two stoichiometric slabs in vacuum, at 0 K, with the film strained to the substrate. Indices are on the axes of each space group's standard setting. Each crystal was relaxed beforehand in r²SCAN+rVV10 in VASP. The learned potential PET-MAD ranked its faces and endings, and with D3 chose the arrangement, and but for magnetic metals and some other magnets set the film's thinning and inner displacements and each slab's far face, which DFT holds as they are. r²SCAN+rVV10 in our DFT code (PAW, 480 eV, dipole correction) relaxed up to 6 Å on each side of the interface, and the same atoms of each slab alone, for up to three pairs of endings. The values are those of the pair with the highest work of separation less the cost of its two cuts, which is the potential's less what the bare slabs gain in DFT. Band edges are those of the unstrained bulk crystals in HSE06, plus any spin–orbit shift from r²SCAN in VASP, lined up by the atoms' potentials in each slab's middle, and followed to the interface along any field there.", "check_against_measurements": {"summary": "The barriers were compared with published measurements on 249 pairs, whatever face was measured and with a pair's two barriers related by its measured gap, and were 0.45 eV off for electrons and 0.53 for holes (root mean square), with the largest misses on wide gaps. Their differences between two substrates under one metal beat predicting none, though for electrons only narrowly without the gaps of over 5 eV, but those between two metals on one substrate didn't: they were 0.44 eV off against 0.38, though 70% of those measured at 0.2 eV or more had the right sign. The works were compared with those of 62 pairs, mostly from liquid drops on ceramics or glass and then raised by 28% (the median by which the solid metals' calculated surface energies exceed their liquids' measured surface tensions), and were 0.76 J/m² too high on average, most of all on nitrides, SiC and diamond, and their differences were worse than predicting none (1.04 against 0.54 J/m²). The dipole is unchecked. Where two metals' barriers were calculated to differ by 0.65 eV or more, the measured difference was typically a third of that, so a ranking of metals is the calculation's, and may not hold in real contacts. The 25 electron barriers that were calculated at 0.6 eV or less, with 1.5 eV or more for holes, were 0.5 eV too low on average. About a fifth of the library was added after this comparison: most of its magnets, ordered alloys and semimetals, every crystal of over 24 atoms, and those with Pr, Nd or a noble gas. Eleven electron barriers with those metals, seven of them Cr's, were then 0.77 eV off, or 0.43 without Cr on BN, which was 2.2 eV too low. Three more were stopped unfinished.", "properties": {"electron barrier": {"bar": "missed, with an error in a change of substrate of 0.63 eV, against a bar of 0.40 and 1.31 for predicting no change", "least_change_taken_as_resolved": "0.65 eV"}, "hole barrier": {"bar": "missed, with an error in a change of substrate of 0.80 eV, against a bar of 0.40 and 1.71 for predicting no change", "least_change_taken_as_resolved": "0.8 eV"}}, "failed": {"a barrier's change between two metals on one substrate": "an error of 0.44 eV, against a bar of 0.40 and 0.38 for predicting no change", "work of separation": "an error in a change of 1.04 J/m², against a bar of 0.45 and 0.54 for predicting no change"}}, "known_limit": "Against measurements of liquid metals on crystals with a gap, this method's works of separation did worse than predicting no change. They are those of ideal, clean faces, and can be many times the measured ones, above all on diamond, SiC and nitrides. Our DFT code often warns that a k-mesh, which is shifted off Γ, lacks the crystal's symmetry. For 107 bulk crystals with that warning, the HSE06 gaps were within 0.1 eV of VASP's. Its effect on the slabs is untested.", "warnings": ["Nothing tests how far the two crystals would react in time, or whether this interface could be grown. Other faces, endings or oxygen contents can give very different values."], "substrate": {"formula": "SrS", "space_group": "Fm-3m", "lattice_lengths_A": [6.025, 6.025, 6.025], "face": "(100)", "cells_in_the_ending": 1, "outer_planes_before_relaxing": "SrS, SrS at 3.0 Å", "on_the_relaxed_bare_face": "each element's outermost atom lies at a depth of 0.0 Å for S and 0.0 Å for Sr", "hse06_gap_eV": 3.42, "r2scan_rvv10_gap_without_spin_orbit_coupling_eV": 2.86, "spin_orbit_coupling_included": true, "bare_ionisation_energy_eV": 5.1, "bare_electron_affinity_eV": 1.68}, "film": {"formula": "V2AlC", "space_group": "P6_3/mmc", "lattice_lengths_A": [2.88, 2.88, 13.097], "face": "(10-10)", "cells_in_the_ending": 1, "outer_planes_before_relaxing": "Al, V₂ at 0.8 Å, C₂ at 1.7 Å, V₂Al at 2.5 Å", "on_the_relaxed_bare_face": "each element's outermost atom lies at a depth of 0.0 Å for Al, 0.9 Å for V and 1.5 Å for C", "note": "The lattice lengths are the unstrained crystal's, and the bare levels the strained film's.", "bare_work_function_eV": 4.38}, "fit": "3 cells of V₂AlC(10-10) on 6 of SrS(100), with [1-210] along [011], in 108.9 Å² and 192 atoms; the film is strained by −1.4% and −2.4% in the plane and +1.4% along its normal", "values": {"electron_barrier_eV": 0.64, "hole_barrier_eV": 2.77, "work_of_separation_J_per_m2": 0.6, "shortest_distance_across_A": 2.45, "interface_dipole_eV": 2.05}, "standard_errors": {}, "definitions": {"electron_barrier_eV": "The substrate's conduction edge less the Fermi level.", "hole_barrier_eV": "The Fermi level less the substrate's valence edge.", "work_of_separation_J_per_m2": "The energy to part the interface into two relaxed slabs, with the film still strained.", "shortest_distance_across_A": "The shortest distance between an atom of the substrate and one of the film.", "interface_dipole_eV": "How far joining raises the film's levels against the substrate's, from where a common vacuum level puts them."}, "search": ["the learned potential PET-MAD, with D3's dispersion, relaxed 32 placings, and has a work of separation of 0.73 J/m² for this one", "SrS ends, before relaxing and in one cell of its face, in SrS, SrS at 3.0 Å", "V₂AlC ends, before relaxing and in one cell of its face, in Al, V₂ at 0.8 Å, C₂ at 1.7 Å, V₂Al at 2.5 Å"], "other_endings": [], "bonding": "shortest distance across 2.45 Å (V–S, the film's atom first); contacts within 1.17 times their covalent radii and 0.7 Å of both atoms' shortest: V–S 5.5 per nm² at 2.45–2.60 Å, Al–S 1.8 per nm² at 2.62–2.63 Å, Al–Sr 3.7 per nm² at 2.84–3.32 Å, C–Sr 3.7 per nm² at 3.01 Å", "structure": {"cell_A": [[8.521, 0.0, 0.0], [0.0, 12.781, 0.0], [0.0, 0.0, 43.2]], "symbols": "Sr S Sr S Sr S Sr S Sr S Sr S Sr S Sr S Sr S Sr S Sr S Sr S Sr S Sr S Sr S Sr S Sr S Sr S Sr S Sr S Sr S Sr S Sr S Sr S Sr S Sr S Sr S Sr S Sr S Sr S Sr S Sr S Sr S Sr S Sr S Sr S Al V V C C V V Al V V Al C C V V Al V V Al C C V V Al V V Al C C V V Al V V Al C C V V Al Al V V C C V V Al V V Al C C V V Al V V Al C C V V Al V V Al C C V V Al V V Al C C V V Al Al V V C C V V Al V V Al C C V V Al V V Al C C V V Al V V Al C C V V Al V V Al C C V V Al", "substrate_atoms": 72, "positions_from_the_learned_potential_A": [[2.13, 2.13, 6.76], [0.0, 4.26, 6.71], [0.0, 0.0, 9.7], [2.13, 2.13, 9.71], [2.13, 2.13, 12.72], [0.0, 0.0, 12.72], [0.0, 0.0, 15.73], [2.13, 2.13, 15.73], [2.13, 2.12, 18.81], [8.5, 12.76, 18.84], [0.03, 0.1, 22.02], [2.13, 2.12, 21.79], [2.13, 6.39, 6.76], [0.0, 8.52, 6.71], [0.0, 4.26, 9.7], [2.13, 6.39, 9.71], [2.13, 6.39, 12.72], [-0.0, 4.26, 12.72], [-0.0, 4.26, 15.73], [2.13, 6.39, 15.73], [2.13, 6.3, 18.69], [8.5, 4.27, 18.84], [0.04, 4.13, 22.02], [2.13, 6.28, 21.63], [2.13, 10.65, 6.76], [0.0, 0.0, 6.71], [0.0, 8.52, 9.7], [2.13, 10.65, 9.71], [2.13, 10.65, 12.72], [-0.0, 8.52, 12.72], [-0.0, 8.52, 15.73], [2.13, 10.65, 15.73], [2.13, 10.74, 18.69], [8.49, 8.52, 18.63], [0.15, 8.51, 21.42], [2.13, 10.73, 21.63], [6.39, 2.13, 6.76], [4.26, 4.26, 6.71], [4.27, 0.0, 9.7], [6.39, 2.13, 9.71], [6.39, 2.13, 12.72], [4.26, -0.0, 12.72], [4.26, -0.0, 15.73], [6.39, 2.13, 15.73], [6.39, 2.12, 18.81], [4.28, 12.76, 18.84], [4.22, 0.1, 22.03], [6.39, 2.12, 21.77], [6.39, 6.39, 6.76], [4.26, 8.52, 6.71], [4.27, 4.26, 9.7], [6.39, 6.39, 9.71], [6.39, 6.39, 12.72], [4.26, 4.26, 12.72], [4.26, 4.26, 15.73], [6.39, 6.39, 15.73], [6.39, 6.32, 18.7], [4.28, 4.27, 18.84], [4.22, 4.13, 22.02], [6.39, 6.54, 22.14], [6.39, 10.65, 6.76], [4.26, 0.0, 6.71], [4.27, 8.52, 9.7], [6.39, 10.65, 9.71], [6.39, 10.65, 12.72], [4.26, 8.52, 12.72], [4.26, 8.52, 15.73], [6.39, 10.65, 15.73], [6.39, 10.71, 18.7], [4.28, 8.52, 18.63], [4.1, 8.51, 21.42], [6.39, 10.47, 22.13], [3.54, 2.12, 36.49], [4.97, 4.28, 35.66], [4.97, 12.74, 35.66], [3.54, 11.51, 35.11], [3.54, 5.5, 35.11], [4.96, 6.48, 34.15], [4.96, 10.53, 34.15], [4.96, 2.12, 34.15], [3.54, 4.26, 33.37], [3.54, 12.77, 33.37], [3.54, 8.51, 33.26], [4.96, 11.65, 32.51], [4.96, 5.38, 32.51], [3.54, 6.46, 31.64], [3.54, 10.57, 31.64], [3.54, 2.12, 31.7], [4.96, 4.22, 30.86], [4.96, 0.03, 30.86], [4.96, 8.51, 30.79], [3.54, 11.71, 30.0], [3.54, 5.32, 30.0], [4.96, 6.4, 29.12], [4.96, 10.63, 29.12], [4.95, 2.12, 29.2], [3.53, 4.19, 28.34], [3.53, 0.05, 28.34], [3.59, 8.51, 28.46], [4.95, 11.78, 27.47], [4.95, 5.24, 27.47], [6.38, 6.34, 26.65], [6.38, 10.68, 26.65], [6.39, 2.12, 26.72], [4.94, 4.13, 25.83], [4.94, 0.11, 25.82], [5.06, 8.51, 26.19], [3.56, 11.91, 24.75], [3.55, 5.1, 24.75], [5.02, 6.34, 24.32], [5.03, 10.67, 24.33], [3.52, 8.51, 24.25], [6.38, 2.12, 36.49], [7.81, 4.28, 35.66], [7.81, 12.74, 35.66], [6.38, 11.51, 35.11], [6.38, 5.5, 35.11], [7.8, 6.48, 34.15], [7.8, 10.53, 34.15], [7.8, 2.12, 34.15], [6.38, 4.26, 33.37], [6.38, 12.77, 33.37], [6.38, 8.51, 33.26], [7.8, 11.65, 32.51], [7.8, 5.38, 32.51], [6.38, 6.46, 31.64], [6.38, 10.57, 31.64], [6.38, 2.12, 31.7], [7.8, 4.22, 30.86], [7.8, 0.03, 30.86], [7.8, 8.51, 30.79], [6.38, 11.71, 30.0], [6.38, 5.32, 30.0], [7.8, 6.4, 29.12], [7.8, 10.63, 29.12], [7.81, 2.12, 29.2], [6.38, 4.17, 28.36], [6.38, 0.07, 28.36], [6.38, 8.51, 28.45], [7.81, 11.78, 27.47], [7.81, 5.24, 27.47], [0.7, 6.38, 26.53], [0.7, 10.64, 26.54], [0.73, 2.12, 26.72], [7.83, 4.13, 25.83], [7.82, 0.11, 25.82], [7.71, 8.51, 26.19], [6.38, 11.94, 24.91], [6.38, 5.08, 24.92], [7.74, 6.34, 24.33], [7.74, 10.67, 24.33], [6.38, 8.51, 23.85], [0.7, 2.12, 36.49], [2.13, 4.28, 35.66], [2.13, 12.74, 35.66], [0.7, 11.51, 35.11], [0.7, 5.5, 35.11], [2.12, 6.48, 34.15], [2.12, 10.53, 34.15], [2.12, 2.12, 34.15], [0.7, 4.26, 33.37], [0.7, 12.77, 33.37], [0.7, 8.51, 33.26], [2.12, 11.65, 32.51], [2.12, 5.38, 32.51], [0.7, 6.46, 31.64], [0.7, 10.57, 31.64], [0.7, 2.12, 31.7], [2.12, 4.22, 30.86], [2.12, 0.03, 30.86], [2.12, 8.51, 30.79], [0.7, 11.71, 30.0], [0.7, 5.32, 30.0], [2.12, 6.41, 29.1], [2.12, 10.61, 29.1], [2.12, 2.12, 29.2], [0.71, 4.19, 28.34], [0.71, 0.05, 28.34], [0.65, 8.51, 28.46], [2.12, 11.76, 27.43], [2.12, 5.26, 27.43], [3.55, 6.37, 26.54], [3.55, 10.65, 26.54], [3.52, 2.12, 26.72], [2.12, 4.16, 25.76], [2.12, 0.08, 25.75], [2.12, 8.51, 26.37], [0.69, 11.91, 24.75], [0.69, 5.1, 24.75], [2.12, 6.29, 24.08], [2.12, 10.73, 24.09], [0.73, 8.5, 24.26]], "relaxed_positions_A": [[2.13, 2.13, 6.76], [0.0, 4.26, 6.71], [0.0, 0.0, 9.7], [2.13, 2.13, 9.71], [2.13, 2.13, 12.72], [0.0, 0.0, 12.72], [0.0, 0.0, 15.73], [2.13, 2.13, 15.73], [2.13, 2.13, 18.82], [8.5, 12.77, 18.8], [0.03, 0.11, 22.01], [2.13, 2.12, 21.77], [2.13, 6.39, 6.76], [0.0, 8.52, 6.71], [0.0, 4.26, 9.7], [2.13, 6.39, 9.71], [2.13, 6.39, 12.72], [0.0, 4.26, 12.72], [0.0, 4.26, 15.73], [2.13, 6.39, 15.73], [2.13, 6.3, 18.69], [8.5, 4.27, 18.8], [0.03, 4.14, 22.01], [2.13, 6.26, 21.6], [2.13, 10.65, 6.76], [0.0, 0.0, 6.71], [0.0, 8.52, 9.7], [2.13, 10.65, 9.71], [2.13, 10.65, 12.72], [0.0, 8.52, 12.72], [0.0, 8.52, 15.73], [2.13, 10.65, 15.73], [2.13, 10.73, 18.69], [8.49, 8.52, 18.63], [0.15, 8.51, 21.42], [2.13, 10.77, 21.6], [6.39, 2.13, 6.76], [4.26, 4.26, 6.71], [4.27, 0.0, 9.7], [6.39, 2.13, 9.71], [6.39, 2.13, 12.72], [4.26, 0.0, 12.72], [4.26, 0.0, 15.73], [6.39, 2.13, 15.73], [6.39, 2.13, 18.83], [4.28, 12.77, 18.8], [4.22, 0.1, 22.01], [6.39, 2.12, 21.78], [6.39, 6.39, 6.76], [4.26, 8.52, 6.71], [4.27, 4.26, 9.7], [6.39, 6.39, 9.71], [6.39, 6.39, 12.72], [4.26, 4.26, 12.72], [4.26, 4.26, 15.73], [6.39, 6.39, 15.73], [6.39, 6.33, 18.71], [4.28, 4.27, 18.8], [4.22, 4.14, 22.01], [6.39, 6.52, 22.11], [6.39, 10.65, 6.76], [4.26, 0.0, 6.71], [4.27, 8.52, 9.7], [6.39, 10.65, 9.71], [6.39, 10.65, 12.72], [4.26, 8.52, 12.72], [4.26, 8.52, 15.73], [6.39, 10.65, 15.73], [6.39, 10.7, 18.72], [4.28, 8.52, 18.63], [4.1, 8.51, 21.42], [6.39, 10.51, 22.11], [3.55, 2.11, 36.53], [4.97, 4.28, 35.7], [4.97, 12.74, 35.7], [3.55, 11.51, 35.16], [3.55, 5.5, 35.16], [4.97, 6.48, 34.2], [4.97, 10.53, 34.19], [4.96, 2.12, 34.19], [3.55, 4.25, 33.41], [3.55, 12.77, 33.42], [3.55, 8.51, 33.3], [4.96, 11.64, 32.55], [4.97, 5.38, 32.55], [3.54, 6.45, 31.68], [3.54, 10.57, 31.68], [3.54, 2.12, 31.74], [4.97, 4.21, 30.91], [4.96, 0.03, 30.91], [4.96, 8.51, 30.84], [3.54, 11.71, 30.04], [3.54, 5.31, 30.04], [4.96, 6.39, 29.16], [4.96, 10.63, 29.16], [4.96, 2.12, 29.22], [3.53, 4.19, 28.37], [3.53, 0.05, 28.37], [3.59, 8.51, 28.46], [4.95, 11.76, 27.51], [4.95, 5.26, 27.51], [6.38, 6.34, 26.67], [6.38, 10.68, 26.67], [6.38, 2.12, 26.67], [4.95, 4.18, 25.85], [4.95, 0.06, 25.85], [5.05, 8.51, 26.17], [3.56, 11.88, 24.77], [3.56, 5.14, 24.78], [5.03, 6.38, 24.33], [5.03, 10.64, 24.33], [3.49, 8.51, 24.2], [6.39, 2.11, 36.53], [7.81, 4.28, 35.7], [7.81, 12.74, 35.7], [6.39, 11.51, 35.16], [6.39, 5.5, 35.16], [7.81, 6.48, 34.2], [7.81, 10.53, 34.19], [7.81, 2.12, 34.19], [6.39, 4.25, 33.41], [6.39, 12.77, 33.42], [6.39, 8.51, 33.3], [7.8, 11.64, 32.55], [7.81, 5.38, 32.55], [6.38, 6.45, 31.68], [6.38, 10.57, 31.68], [6.38, 2.12, 31.74], [7.81, 4.21, 30.91], [7.8, 0.03, 30.91], [7.81, 8.51, 30.84], [6.38, 11.71, 30.04], [6.38, 5.31, 30.04], [7.81, 6.39, 29.16], [7.81, 10.63, 29.16], [7.81, 2.12, 29.22], [6.38, 4.18, 28.39], [6.38, 0.06, 28.39], [6.38, 8.51, 28.45], [7.82, 11.76, 27.51], [7.82, 5.26, 27.51], [0.7, 6.38, 26.6], [0.7, 10.65, 26.6], [0.72, 2.12, 26.67], [7.82, 4.18, 25.85], [7.82, 0.06, 25.85], [7.72, 8.51, 26.16], [6.38, 11.93, 24.91], [6.38, 5.09, 24.91], [7.74, 6.38, 24.33], [7.73, 10.64, 24.33], [6.38, 8.51, 23.82], [0.71, 2.11, 36.53], [2.13, 4.28, 35.7], [2.13, 12.74, 35.7], [0.71, 11.51, 35.16], [0.71, 5.5, 35.16], [2.13, 6.48, 34.2], [2.13, 10.53, 34.19], [2.12, 2.12, 34.19], [0.71, 4.25, 33.41], [0.71, 12.77, 33.42], [0.71, 8.51, 33.3], [2.12, 11.64, 32.55], [2.12, 5.38, 32.55], [0.7, 6.45, 31.68], [0.7, 10.57, 31.68], [0.7, 2.12, 31.74], [2.13, 4.21, 30.91], [2.12, 0.03, 30.91], [2.12, 8.51, 30.84], [0.7, 11.71, 30.04], [0.7, 5.31, 30.04], [2.12, 6.4, 29.14], [2.12, 10.62, 29.14], [2.12, 2.12, 29.23], [0.71, 4.19, 28.37], [0.71, 0.05, 28.37], [0.66, 8.51, 28.46], [2.12, 11.76, 27.48], [2.12, 5.26, 27.48], [3.55, 6.38, 26.6], [3.55, 10.65, 26.6], [3.52, 2.12, 26.67], [2.12, 4.21, 25.78], [2.12, 0.03, 25.78], [2.12, 8.51, 26.34], [0.69, 11.88, 24.77], [0.69, 5.14, 24.78], [2.12, 6.3, 24.06], [2.12, 10.72, 24.05], [0.76, 8.51, 24.2]], "largest_force_eV_per_A": 0.048}, "run_times": ["structure search with the learned potential PET-MAD and D3 (192 atoms): 171 s on 16 vCPUs (Intel Xeon).", "r²SCAN+rVV10 potentials and edges of a bulk crystal in our DFT code (2 atoms): 4 s on 16 vCPUs (AMD EPYC).", "HSE06 band edges of a bulk crystal in our DFT code (2 atoms): 4 s on 16 vCPUs (AMD EPYC).", "r²SCAN+rVV10 relaxation of a slab in our DFT code, 3 runs (72 to 192 atoms): 88 to 1,231 s each on 16 vCPUs (Intel Xeon).", "r²SCAN+rVV10 single point of a slab in our DFT code (192 atoms): 223 s on 60 vCPUs (AMD EPYC).", "r²SCAN+rVV10 single point of a slab in our DFT code, 2 runs (72 to 120 atoms): 151 to 246 s each on 16 vCPUs (Intel Xeon)."]}